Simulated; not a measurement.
{"title": "S dissolved in Ni₃Al, between its sites and at its vacancies", "series": ["Light impurities in Ni₃Al, at Al vacancies", "Light impurities in Ni₃Al, at Ni vacancies", "Light impurities in Ni₃Al, between the sites", "S in intermetallic compounds, at vacancies", "S in intermetallic compounds, between the sites"], "method": "Plane-wave PAW DFT in VASP 6.6.1, in a neutral periodic cell of the ideal crystal, of fixed size, with no spin–orbit coupling. The supercells have no spin, though PBEsol tested the guest's main structures for a moment. The learned potentials PET-MAD-S 1.6 and PET-OMat-S 1.0 proposed structures and shaped the optimiser's steps, and give none of the values. r²SCAN relaxed them with quicker settings: a coarse 2×2×2 k-mesh, a smearing of 0.2 eV, a cutoff of 400 eV, and softer PAW datasets, some with fewer semicore shells. Those also gave the guest's force constants, by central differences with the host held still. Its final energies are single points at 500 eV, with the recommended or harder datasets, on a 6×6×6 mesh in the coarse mesh's density (Harris's energy), extrapolated from a smearing of 0.1 eV to none. For those each structure was given any symmetry that it had within 0.1 Å, and stretched to those datasets' lattice, which was relaxed at 800 eV. r²SCAN+rVV10, PBEsol and RPBE gave single points at those structures on the coarse mesh, stretched to each one's own lattice (for r²SCAN+rVV10 only to first order, by the pressure), and take r²SCAN's correction for the mesh and its force constants. Each relaxed its own gases and elements.", "search": "Each potential relaxed the guest from starts all over the crystal and within 2.8 Å of each vacancy, and shook the lowest forms. Forms with a neighbour of another element in the vacancy, and the guest at that neighbour's site, were also sought. r²SCAN screened the unlike low ones by single points, and relaxed the likeliest. A lower form can be missed, and the guest meets no other defect or guest. Twenty random cases were searched again, harder and from another seed but with the same potentials. They gave no lower interstitial, and one trap that was 0.04 eV lower. ", "definitions": "A solution energy is that of putting one guest atom in the crystal, in the lowest form found, and is positive where that costs energy. It's static unless it has the zero-point energies, of the guest and the gas alone. At a vacancy the guest may take the empty site or lie beside it, and the removed atom joins its own pure element (face-centred cubic Al; face-centred cubic Ni), so those energies are lower in a crystal that is poor in that element, and the sites are not for one equilibrium. A binding energy is that gained when an interstitial guest meets a vacancy that is already there. A solubility is the guests per host atom in equilibrium with 1 bar of each named gas, for an ideal gas and guests that don't meet. Above about −2 it only says how far the guest's activity must fall for the solution to be dilute, and any compound that the guest forms with the host would cap it. Values at a temperature count the guest's own harmonic vibrations and its equivalent places, but not the host's vibrations, expansion, melting or changes of phase, which can be worth a decade or two. A relaxation volume is the defect's swelling of the crystal at a fixed shape: the rise in the cell's pressure times its volume, over the bulk modulus for an even scaling of the perfect crystal. A free crystal's can differ much where the crystal is anisotropic or its atoms shift under pressure, and a small one even in sign. The strain energy is roughly what the even swelling would release, and hasn't been taken off.", "known_errors": "We found no sound measurement for this sort of guest and host, so these values are unchecked. In tests, a still finer mesh moved solution and binding energies by up to 0.07 eV (6%) in eight cases, harder datasets at 600 eV by up to 0.04 eV (1%) in six, and a self-consistent density moved five solution energies by up to 0.03 eV (1%). Seventeen metals' vacancies were within 3% of a second program's. The fine mesh's own correction can be 0.6 eV (20 to 60%), so the other methods, which borrow it, aren't wholly independent. The cell's size wasn't tested. Relaxation volumes come from the coarse mesh, and were up to 12% off for five interstitials, and probably about 20% for copper's vacancy, though one doubtful test gave 50%.", "doubts": ["With spin, r²SCAN makes this crystal ferromagnetic. These runs leave that out."], "host": {"name": "Ni₃Al", "structure": "Cu₃Au type", "space_group": "Pm-3m (221)", "r²SCAN lattice constants, Å": [3.523, 3.523, 3.523], "r²SCAN bulk modulus, under a uniform stretch with no relaxation, GPa": 203, "supercell": "108 sites, about 11 Å or more from their images", "formation energy, eV per atom": {"r²SCAN": -0.42, "r²SCAN+rVV10": -0.41, "PBEsol": -0.45, "RPBE": -0.42}, "r²SCAN mean Bader charges, e": {"Ni": -0.68, "Al": 2.03}}, "forms": {"as an interstitial": {"solution energy, eV": {"from S₂ gas": {"static": {"r²SCAN": 0.65, "r²SCAN+rVV10": 0.53, "PBEsol": 0.01, "RPBE": 0.69}, "with zero-point energies": {"r²SCAN": 0.72, "r²SCAN+rVV10": 0.6, "PBEsol": 0.08, "RPBE": 0.76}}, "from H₂S, leaving H₂": {"static": {"r²SCAN": 1.47, "r²SCAN+rVV10": 1.35, "PBEsol": 0.98, "RPBE": 1.46}, "with zero-point energies": {"r²SCAN": 1.42, "r²SCAN+rVV10": 1.3, "PBEsol": 0.93, "RPBE": 1.42}}}, "agreement": "r²SCAN, r²SCAN+rVV10, PBEsol and RPBE put the static solution energy from S₂ gas from 0.01 to 0.69 eV, a spread of 105% of r²SCAN's value.", "log₁₀ of the solubility in this form": {"under S₂": {"100 °C": {"r²SCAN": -15.4, "r²SCAN+rVV10": -13.8, "PBEsol": -6.8, "RPBE": -16.0}, "400 °C": {"r²SCAN": -11.3, "r²SCAN+rVV10": -10.4, "PBEsol": -6.5, "RPBE": -11.6}, "800 °C": {"r²SCAN": -9.3, "r²SCAN+rVV10": -8.7, "PBEsol": -6.3, "RPBE": -9.5}}, "under H₂S and H₂": {"100 °C": {"r²SCAN": -23.4, "r²SCAN+rVV10": -21.7, "PBEsol": -16.7, "RPBE": -23.4}, "400 °C": {"r²SCAN": -14.6, "r²SCAN+rVV10": -13.7, "PBEsol": -10.9, "RPBE": -14.6}, "800 °C": {"r²SCAN": -10.4, "r²SCAN+rVV10": -9.9, "PBEsol": -8.1, "RPBE": -10.4}}}, "r²SCAN's lowest form": {"form": "The guest lies 1.76 Å from the nearest site, which is one of Ni.", "guest's nearest atoms' distances, Å": {"Ni": [2.0, 2.0, 2.0, 2.0, 2.0, 2.0]}, "guest's Bader charge, e": -0.64, "guest's Bader volume, Å³": 11.3, "quanta of the guest's vibrations, meV": [60, 60, 60], "relaxation volume, Å³": 19.9, "strain energy of the fixed cell, eV": 0.21, "atoms around the guest (x y z from it, Å)": "Ni 0.00 0.00 -2.00; Ni 0.00 -2.00 0.00; Ni -2.00 0.00 0.00; Ni 2.00 0.00 0.00; Ni 0.00 2.00 0.00; Ni 0.00 0.00 2.00; Al -1.82 -1.82 -1.82; Al 1.82 -1.82 -1.82; Al -1.82 1.82 -1.82; Al 1.82 1.82 -1.82; Al -1.82 -1.82 1.82; Al 1.82 -1.82 1.82; Al -1.82 1.82 1.82; Al 1.82 1.82 1.82"}}, "at the Al vacancy": {"lone vacancy's formation energy, eV": {"r²SCAN": 3.87, "r²SCAN+rVV10": 3.95, "PBEsol": 4.01, "RPBE": 3.52}, "solution energy, with the making of the vacancy, eV": {"from S₂ gas": {"static": {"r²SCAN": 1.52, "r²SCAN+rVV10": 1.31, "PBEsol": 0.97, "RPBE": 1.68}, "with zero-point energies": {"r²SCAN": 1.53, "r²SCAN+rVV10": 1.32, "PBEsol": 0.98, "RPBE": 1.69}}, "from H₂S, leaving H₂": {"static": {"r²SCAN": 2.34, "r²SCAN+rVV10": 2.13, "PBEsol": 1.94, "RPBE": 2.45}, "with zero-point energies": {"r²SCAN": 2.24, "r²SCAN+rVV10": 2.03, "PBEsol": 1.84, "RPBE": 2.35}}}, "binding energy, eV": {"static": {"r²SCAN": 2.99, "r²SCAN+rVV10": 3.17, "PBEsol": 3.05, "RPBE": 2.53}, "with zero-point energies": {"r²SCAN": 3.05, "r²SCAN+rVV10": 3.23, "PBEsol": 3.1, "RPBE": 2.59}}, "agreement": "r²SCAN, r²SCAN+rVV10, PBEsol and RPBE put the static binding energy from 2.53 to 3.17 eV, a spread of 21% of r²SCAN's value.", "log₁₀ of the vacancies per host atom that would trap half of the guests": {"100 °C": {"r²SCAN": -43.3, "r²SCAN+rVV10": -45.7, "PBEsol": -44.0, "RPBE": -37.1}, "400 °C": {"r²SCAN": -25.2, "r²SCAN+rVV10": -26.5, "PBEsol": -25.6, "RPBE": -21.7}, "800 °C": {"r²SCAN": -16.8, "r²SCAN+rVV10": -17.6, "PBEsol": -17.0, "RPBE": -14.6}}, "in r²SCAN": {"form": "The guest is on a site of Al, 0.42 Å from its centre.", "guest's nearest atoms' distances, Å": {"Ni": [2.24, 2.24, 2.24, 2.24, 2.47, 2.47, 2.47, 2.47, 2.85, 2.85, 2.85, 2.85]}, "guest's Bader charge, e": -0.56, "guest's Bader volume, Å³": 13.5, "quanta of the guest's vibrations, meV": [21, 21, 23], "relaxation volume, Å³": 0.8, "strain energy of the fixed cell, eV": 0.0, "atoms around the guest (x y z from it, Å)": "Ni -1.36 1.77 0.00; Ni -1.36 -1.77 0.00; Ni -1.36 0.00 1.77; Ni -1.36 0.00 -1.77; Ni 0.44 1.72 1.72; Ni 0.44 -1.72 1.72; Ni 0.44 1.72 -1.72; Ni 0.44 -1.72 -1.72; Ni 2.23 1.77 0.00; Ni 2.23 -1.77 0.00; Ni 2.23 0.00 1.77; Ni 2.23 0.00 -1.77; Al -3.17 0.00 0.00"}}, "at the Ni vacancy": {"lone vacancy's formation energy, eV": {"r²SCAN": 1.69, "r²SCAN+rVV10": 1.77, "PBEsol": 1.75, "RPBE": 1.5}, "solution energy, with the making of the vacancy, eV": {"from S₂ gas": {"static": {"r²SCAN": -0.27, "r²SCAN+rVV10": -0.48, "PBEsol": -0.77, "RPBE": 0.03}, "with zero-point energies": {"r²SCAN": -0.26, "r²SCAN+rVV10": -0.47, "PBEsol": -0.76, "RPBE": 0.03}}, "from H₂S, leaving H₂": {"static": {"r²SCAN": 0.55, "r²SCAN+rVV10": 0.34, "PBEsol": 0.2, "RPBE": 0.8}, "with zero-point energies": {"r²SCAN": 0.44, "r²SCAN+rVV10": 0.23, "PBEsol": 0.09, "RPBE": 0.7}}}, "binding energy, eV": {"static": {"r²SCAN": 2.62, "r²SCAN+rVV10": 2.78, "PBEsol": 2.52, "RPBE": 2.17}, "with zero-point energies": {"r²SCAN": 2.68, "r²SCAN+rVV10": 2.84, "PBEsol": 2.58, "RPBE": 2.23}}, "agreement": "r²SCAN, r²SCAN+rVV10, PBEsol and RPBE put the static binding energy from 2.17 to 2.78 eV, a spread of 23% of r²SCAN's value.", "log₁₀ of the vacancies per host atom that would trap half of the guests": {"100 °C": {"r²SCAN": -37.6, "r²SCAN+rVV10": -39.8, "PBEsol": -36.3, "RPBE": -31.5}, "400 °C": {"r²SCAN": -21.7, "r²SCAN+rVV10": -23.0, "PBEsol": -21.0, "RPBE": -18.4}, "800 °C": {"r²SCAN": -14.4, "r²SCAN+rVV10": -15.2, "PBEsol": -14.0, "RPBE": -12.3}}, "in r²SCAN": {"form": "The guest is on a site of Ni, 0.0 Å from its centre.", "guest's nearest atoms' distances, Å": {"Ni": [2.42, 2.42, 2.42, 2.42, 2.42, 2.42, 2.42, 2.42], "Al": [2.67, 2.67, 2.67, 2.67]}, "guest's Bader charge, e": -0.97, "guest's Bader volume, Å³": 15.0, "quanta of the guest's vibrations, meV": [11, 25, 25], "relaxation volume, Å³": 2.2, "strain energy of the fixed cell, eV": 0.0, "atoms around the guest (x y z from it, Å)": "Ni 0.00 -1.75 1.67; Ni -1.75 0.00 1.67; Ni 1.75 0.00 1.67; Ni 0.00 1.75 1.67; Ni 0.00 -1.75 -1.67; Ni -1.75 0.00 -1.67; Ni 1.75 0.00 -1.67; Ni 0.00 1.75 -1.67; Al -1.89 -1.89 0.00; Al 1.89 -1.89 0.00; Al -1.89 1.89 0.00; Al 1.89 1.89 0.00; Ni 0.00 0.00 3.49; Ni 0.00 0.00 -3.49"}}}, "run_times": ["a perfect crystal, relaxed in r²SCAN in VASP, 4 runs (1 to 4 atoms): 50 to 210 s each on 32 vCPUs (AMD EPYC, Intel Xeon).", "a perfect crystal, relaxed in PBEsol in VASP, 3 runs (1 to 4 atoms): 27 to 46 s each on 32 vCPUs (AMD EPYC, Intel Xeon).", "a perfect crystal, relaxed in RPBE in VASP, 3 runs (1 to 4 atoms): 27 to 111 s each on 32 vCPUs (AMD EPYC, Intel Xeon).", "a perfect crystal, relaxed in r²SCAN+rVV10 in VASP, 3 runs (1 to 4 atoms): 52 to 128 s each on 32 vCPUs (AMD EPYC, Intel Xeon).", "a reference gas, relaxed in r²SCAN in VASP, with its vibrations, 3 runs (2 to 3 atoms): 197 to 384 s each on 16 vCPUs (AMD EPYC).", "a reference gas, relaxed in PBEsol in VASP, with its vibrations, 3 runs (2 to 3 atoms): 159 to 232 s each on 16 vCPUs (AMD EPYC).", "a reference gas, relaxed in RPBE in VASP, with its vibrations, 3 runs (2 to 3 atoms): 90 to 222 s each on 16 vCPUs (AMD EPYC, Intel Xeon).", "a reference gas, relaxed in r²SCAN+rVV10 in VASP, with its vibrations, 3 runs (2 to 3 atoms): 550 to 1,131 s each on 16 vCPUs (AMD EPYC, Intel Xeon).", "single points in r²SCAN and r²SCAN+rVV10 in VASP, with Bader charges by critic2, and r²SCAN's levels on the fine mesh, 7 runs (107 to 109 atoms): 1,655 to 3,717 s each on 32 vCPUs (AMD EPYC, Intel Xeon).", "a PBEsol single point in VASP, on the coarse mesh, 7 runs (107 to 109 atoms): 459 to 591 s each on 16 vCPUs (AMD EPYC, Intel Xeon).", "a RPBE single point in VASP, on the coarse mesh, 7 runs (107 to 109 atoms): 549 to 884 s each on 16 vCPUs (AMD EPYC, Intel Xeon).", "a search for forms and paths with the learned potential PET-MAD-S 1.6, which only proposes structures (109 atoms): 1,234 s on 8 vCPUs (Intel Xeon).", "a search for forms and paths with the learned potential PET-OMat-S 1.0, which only proposes structures (109 atoms): 709 s on 8 vCPUs (Intel Xeon).", "the choice of the next runs, with any further paths from the learned potential PET-MAD-S 1.6, 4 runs: 2 to 3 s each on 4 vCPUs (AMD EPYC).", "a r²SCAN single point in VASP, to screen a proposed structure, 23 runs (107 to 109 atoms): 662 to 1,716 s each on 16 vCPUs (AMD EPYC, Intel Xeon).", "a r²SCAN relaxation in VASP, with the guest's force constants, 4 runs (108 to 109 atoms): 1,706 to 2,964 s each on 32 vCPUs (AMD EPYC, Intel Xeon).", "a r²SCAN search for a saddle in VASP, with the guest's force constants and a descent to its ends (109 atoms): 7,551 s on 32 vCPUs (AMD EPYC).", "PBEsol single points in VASP, with and without spin, 4 runs (108 to 109 atoms): 1,843 to 2,446 s each on 16 vCPUs (AMD EPYC, Intel Xeon).", "a search for single sites' forms with the learned potential PET-MAD-S 1.6, which only proposes structures, 2 runs (107 atoms): 252 to 267 s each on 4 vCPUs (AMD EPYC).", "a search for single sites' forms with the learned potential PET-OMat-S 1.0, which only proposes structures, 2 runs (107 atoms): 87 to 129 s each on 4 vCPUs (AMD EPYC).", "a r²SCAN relaxation in VASP, 3 runs (107 atoms): 808 to 8,146 s each on 32 vCPUs (AMD EPYC, Intel Xeon).", "a search for the guest's forms at a vacancy with the learned potential PET-MAD-S 1.6, which only proposes structures, 4 runs (108 atoms): 190 to 325 s each on 8 vCPUs (AMD EPYC, Intel Xeon).", "a search for the guest's forms at a vacancy with the learned potential PET-OMat-S 1.0, which only proposes structures, 2 runs (108 atoms): 87 to 123 s each on 8 vCPUs (Intel Xeon)."]}